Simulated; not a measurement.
{"reaction": "TaH(CH3)2Cl2 + SiH4 → TaH2(CH3)Cl2 + SiH3CH3", "what": "Exchange of ligands in the gas: CH3 on Ta changes places with H on the Si of SiH4.", "about": "One reaction of two uncharged molecules in the gas. The first is a precursor for atomic layer or chemical vapour deposition, a fragment of one or the product of its earlier exchanges, and the other a co-reactant, etchant, by-product or radical that it may meet. Such reactions run where doses overlap, and are only analogues of those on a surface. The reaction was listed by rule, so the same pair may react faster in another way, and its molecules may never have been made. Each is taken as a monomer, though some, such as BH3 and many of Al's, dimerise. Formulas show which atoms are joined, and no multiple bonds.", "method": {"program": "PySCF 2.15.1, in Gaussian basis sets with density fitting. Elements beyond Kr have scalar-relativistic core potentials, and lighter ones no relativity.", "search": "The learned potential OrbMol-v2 searched each molecule's shapes, conformers and spins. It sought the path from random guesses with the bonds half made, and by drawing the free molecules together, and followed each saddle down on both sides. Isomers of one complex are taken to interconvert freely.", "structures": "The lowest few forms of each molecule and the lowest path's saddles were relaxed in ωB97X-D3(BJ), in def2-TZVP with def2-SVP on C and H. So were that path's intermediates, and the reactants' complex and the deepest one where the potential binds them by over 34 kJ/mol, in one whole spin. That functional also gave the harmonic vibrations (by finite differences), the dipoles, the Mayer bond orders and the Hirshfeld charges, whose free atoms are spherical, spin-restricted Hartree–Fock ones.", "energies": "Single points on those structures in def2-TZVPD, with no counterpoise correction. ωB97M-V is the main method, and each molecule has the spin that is lowest in it. Open shells are unrestricted, and so is a singlet saddle, pair's complex or molecule with a partly filled d shell, where ωB97X-D3(BJ) finds that lower. Those states were tested for stability only in that functional, from which the others start. The d⁰ molecules of Cr, Ru and Os were tested too, unless a doubt says otherwise, but are taken as open shells only where all four functionals prefer that by 8 kJ/mol or more, since exact exchange favours it. Other singlet molecules are restricted and untested. r²SCAN has no exact exchange, and usually puts barriers too low. Spin–orbit coupling is left out, but for the levels of free O, OH and halogen atoms, which are from separate first-order PBE0 runs in our DFT code.", "CCSD(T)": "On restricted Hartree–Fock orbitals with a frozen core, in def2-TZVPP, plus MP2's change on going to def2-QZVPP. It isn't extrapolated to a complete basis. Transition metals' outer s and p shells, and the d shells of Ga to Br and In to I, are correlated in these valence bases with no counterpoise correction, which overbinds their saddles and complexes (by up to 26 kJ/mol, or 39%, in a few tests in MP2).", "thermal_terms": "Ideal gases at 1 bar, of rigid rotors with unscaled harmonic vibrations, each in one conformer. The entropy of modes under about 100 cm⁻¹ is damped by Grimme's formula. All the methods share these terms.", "rates": "Transition-state theory from the free reactants over each saddle, with Eckart's tunnelling. That is in series with their meeting, as hard spheres 5 Å across, and with the products' parting, by detailed balance with such a meeting (or for a single product, with its falling apart at kT/h). They're forward rates, in the limit of high pressure, with any complex in a steady state. An error of 10 kJ/mol changes one eightfold at 300 °C. The shared entropies' error can be tenfold too, and isn't in the spread."}, "known_errors": ["Against measurements on small molecules, ωB97M-V missed three of our five marks. Its reaction enthalpies are off by 7 kJ/mol on average (8%) in 27 cases with no transition metal, which passed, and by 20 (24%) in 14 with one, which missed. Its 16 rates of abstraction are off threefold on average, which passed. Its 12 other rates are off twentyfold, and their changes between like cases by 106%, which missed. The worst are its only two of transition metals: Ti(NMe2)4 with NH3 is ten million times too slow, for no known reason, and Fe(CO)4 with H2, which changes spin, 20,000 times too fast. Its 20 activation energies are off by 7 kJ/mol (42%), which missed. In that order CCSD(T), which lacks that Ti case, is off by 6%, 16%, elevenfold, eightfold and 21%. Four more cases have no calculated rate. Nearly all the rates are of silanes and germanes, and none is of Mo, W, Ru, Rh or Ir, nor of an exchange between centres, a silylation, an addition to an oxo or a transfer of O.", "In 47 random cases with a rate, most of them small, a separate search from other random starts gave one over ten times higher in 1 (2%), by 300,000 times, and over ten times lower in 2.", "DFT refines only the potential's lowest saddle for a stage, unless that fails. "], "molecules": {"TaH(CH3)2Cl2": {"spin": "singlet", "reacting_bonds": ["Ta–C 2.13 Å, order 1.10"], "charges_e": ["Ta +0.63"], "dipole_D": 1.78, "symmetry_number": 2}, "SiH4": {"spin": "singlet", "reacting_bonds": ["Si–H 1.48 Å, order 0.96"], "charges_e": ["Si +0.29"], "dipole_D": 0.0, "symmetry_number": 12}, "TaH2(CH3)Cl2": {"spin": "singlet", "reacting_bonds": ["Ta–H 1.75 Å, order 0.99"], "charges_e": ["Ta +0.59"], "dipole_D": 1.86, "symmetry_number": 2}, "SiH3CH3": {"spin": "singlet", "reacting_bonds": ["Si–C 1.87 Å, order 1.10"], "charges_e": ["Si +0.31"], "dipole_D": 0.83, "symmetry_number": 3}}, "reaction_enthalpy_at_298_K_kJ_mol": {"ωB97M-V": 7.4, "PW6B95-D3(BJ)": 8.6, "PBE0-D3(BJ)": 8.1, "r²SCAN-D4": 10.2, "CCSD(T)": 11.3, "range": "3.9 kJ/mol, 43% of their mean size", "signs": "agree"}, "of_which_zero_point_kJ_mol": 4.8, "reaction_entropy_at_298_K_J_mol_K": 12.7, "ωB97M-V_reaction_free_energy_at_1_bar_kJ_mol": {"100 °C": 2.5, "200 °C": 1.2, "300 °C": -0.2, "400 °C": -1.5}, "paths": [{"whole_spin": "singlet", "tries": 128, "path": "The lowest found. A lower one may exist.", "stages": [{"saddle_between": "the reactants' complex and the products' complex, by descents on the potential, whose saddle is like this one", "imaginary_mode_cm-1": "313i", "enthalpy_over_the_free_reactants_at_298_K_kJ_mol": {"ωB97M-V": 90.8, "PW6B95-D3(BJ)": 79.0, "PBE0-D3(BJ)": 75.9, "r²SCAN-D4": 86.9, "CCSD(T)": 85.7, "range": "14.9 kJ/mol, 18% of their mean size", "signs": "agree"}, "of_which_zero_point_kJ_mol": 18.5, "entropy_at_298_K_J_mol_K": -175.3, "parting": ["Ta–C 2.34 Å, order 0.61", "Si–H 1.64 Å, order 0.45"], "forming": ["Ta–H 1.85 Å, order 0.45", "Si–C 2.21 Å, order 0.56"], "other_bonds_between_the_two": ["Ta–Si 2.64 Å, order 0.49", "Ta–H 2.41 Å, order 0.14"], "charge_on_the_first_reactants_atoms_e": -0.06, "structure_Å": "Ta 0.00 0.00 0.00; C -1.93 -0.93 0.08; H -2.55 -0.48 0.87; H -1.90 -2.02 0.24; H -2.41 -0.71 -0.89; C 0.48 1.41 1.80; H 0.89 1.14 2.78; H -0.61 1.22 1.90; H 0.59 2.49 1.63; Cl -0.93 1.98 -0.85; Cl 0.79 -1.29 -1.73; H -0.09 -0.93 1.47; Si 2.37 0.81 0.83; H 1.57 -0.61 0.76; H 2.85 2.01 1.57; H 2.01 1.20 -0.58; H 3.59 -0.05 0.84"}]}], "rates": {"°C": [100, 200, 300, 400], "log10_rate_constant_cm3_per_molecule_and_s": {"ωB97M-V": [-28.2, -25.3, -23.3, -22.0], "PW6B95-D3(BJ)": [-26.5, -24.0, -22.3, -21.0], "PBE0-D3(BJ)": [-26.1, -23.6, -22.0, -20.8], "r²SCAN-D4": [-27.7, -24.9, -23.0, -21.7], "CCSD(T)": [-27.5, -24.7, -22.9, -21.6], "range": [2.1, 1.7, 1.3, 1.2]}, "ωB97M-V_log10_chance_per_collision": [-18.8, -15.9, -14.0, -12.7], "ωB97M-V_limited_at_300_°C_by": "a saddle", "ωB97M-V_tunnelling_factor_at_the_highest_saddle": [1.1, 1.0, 1.0, 1.0]}, "run_times": ["search over shapes, conformers and spins, with the learned potential OrbMol-v2, 4 runs (5 to 12 atoms): 13 to 26 s each on 4 vCPUs (AMD EPYC, Intel Xeon).", "ωB97X-D3(BJ) relaxations and vibrations, and single points in four functionals, in PySCF, 3 runs (9 to 12 atoms): 304 to 526 s each on 8 vCPUs (AMD EPYC).", "ωB97X-D3(BJ) relaxations and vibrations, and single points in four functionals, in PySCF, 2 runs (5 to 8 atoms): 24 to 72 s each on 4 vCPUs (AMD EPYC).", "search for a reaction's path, with the learned potential OrbMol-v2, 2 runs (17 atoms): 282 to 307 s each on 16 vCPUs (Intel Xeon).", "ωB97X-D3(BJ) saddle search and vibrations, and single points in four functionals, in PySCF (17 atoms): 1,826 s on 8 vCPUs (AMD EPYC).", "CCSD(T) in a triple-zeta basis, and MP2 in that and a quadruple-zeta one, in PySCF (17 atoms): 5,261 s on 32 vCPUs (AMD EPYC).", "CCSD(T) in a triple-zeta basis, and MP2 in that and a quadruple-zeta one, in PySCF (12 atoms): 1,436 s on 16 vCPUs (AMD EPYC).", "CCSD(T) in a triple-zeta basis, and MP2 in that and a quadruple-zeta one, in PySCF, 2 runs (5 to 8 atoms): 38 to 39 s each on 4 vCPUs (AMD EPYC).", "search for forms with the ligands in other places, with the learned potential OrbMol-v2 (9 atoms): 32 s on 4 vCPUs (AMD EPYC).", "CCSD(T) in a triple-zeta basis, and MP2 in that and a quadruple-zeta one, in PySCF (9 atoms): 543 s on 8 vCPUs (AMD EPYC)."]}